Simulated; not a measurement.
{"material": "Pnma HfSi(210) on R-3m CdCN₂(01-12)", "family": "metals on semiconductors and insulators", "design": {"substrate": "CdCN2", "film": "HfSi", "fit": 1}, "method": "One abrupt interface between two stoichiometric slabs in vacuum, at 0 K, with the film strained to the substrate. Each crystal was relaxed beforehand in r²SCAN+rVV10 in VASP. The learned potential PET-MAD ranked its faces and endings, and with D3 chose the arrangement, and but for a ferromagnet set the film's thinning and inner displacements and each slab's far face, which DFT holds as they are. r²SCAN+rVV10 in our DFT code (PAW, 480 eV, dipole correction) relaxed up to 6 Å on each side of the interface, and the same atoms of each slab alone, for up to three pairs of endings. The values are those of the pair with the highest work of separation less what its two cuts cost in the potential. Band edges are those of the unstrained bulk crystals in HSE06, plus any spin–orbit shift from r²SCAN in VASP, lined up by the atoms' potentials in each slab's middle, and followed to the interface along any field there.", "check_against_measurements": {"summary": "The barriers were compared with published measurements on 249 pairs, whatever face was measured and with a pair's two barriers related by its measured gap, and were 0.45 eV off for electrons and 0.53 for holes (root mean square), with the largest misses on wide gaps. Their differences between two substrates under one metal beat predicting none, though for electrons only narrowly without the gaps of over 5 eV, but those between two metals on one substrate didn't: they were 0.44 eV off against 0.38, though 70% of those measured at 0.2 eV or more had the right sign. The works were compared with those of 62 pairs, mostly from liquid drops on ceramics or glass and then raised by 28% (the median by which the solid metals' calculated surface energies exceed their liquids' measured surface tensions), and were 0.76 J/m² too high on average, most of all on nitrides, SiC and diamond, and their differences were worse than predicting none (1.04 against 0.54 J/m²). The dipole is unchecked. Where two metals' barriers were calculated to differ by 0.65 eV or more, the measured difference was typically a third of that, so a ranking of metals is the calculation's, and may not hold in real contacts. The 25 electron barriers that were calculated at 0.6 eV or less, with 1.5 eV or more for holes, were 0.5 eV too low on average. About a fifth of the library was added after this comparison: most of its magnets, ordered alloys and semimetals, every crystal of over 24 atoms, and those with Pr, Nd or a noble gas. Eleven electron barriers with those metals, seven of them Cr's, were then 0.77 eV off, or 0.43 without Cr on BN, which was 2.2 eV too low. Three more were stopped unfinished.", "properties": {"electron barrier": {"bar": "missed, with an error in a change of substrate of 0.63 eV, against a bar of 0.40 and 1.31 for predicting no change", "least_change_taken_as_resolved": "0.65 eV"}, "hole barrier": {"bar": "missed, with an error in a change of substrate of 0.80 eV, against a bar of 0.40 and 1.71 for predicting no change", "least_change_taken_as_resolved": "0.8 eV"}}, "failed": {"a barrier's change between two metals on one substrate": "an error of 0.44 eV, against a bar of 0.40 and 0.38 for predicting no change", "work of separation": "an error in a change of 1.04 J/m², against a bar of 0.45 and 0.54 for predicting no change"}}, "known_limit": "Against measurements of liquid metals on crystals with a gap, this method's works of separation did worse than predicting no change. They are those of ideal, clean faces, and can be many times the measured ones, above all on diamond, SiC and nitrides. Our DFT code often warns that a k-mesh, which is shifted off Γ, lacks the crystal's symmetry. For 107 bulk crystals with that warning, the HSE06 gaps were within 0.1 eV of VASP's. Its effect on the slabs is untested.", "warnings": ["Nothing tests whether the two crystals would react, or whether this interface could be grown. Other faces, endings or oxygen contents can give very different values."], "substrate": {"formula": "CdCN2", "space_group": "R-3m", "lattice_lengths_A": [3.533, 3.533, 14.586], "face": "(01-12)", "cells_in_the_ending": 1, "outer_planes_before_relaxing": "N, CdC at 0.5 Å, N at 1.0 Å, N at 2.8 Å", "hse06_gap_eV": 3.6, "spin_orbit_coupling_included": true, "bare_ionisation_energy_eV": 5.7, "bare_electron_affinity_eV": 2.11}, "film": {"formula": "HfSi", "space_group": "Pnma", "lattice_lengths_A": [6.853, 3.761, 5.218], "face": "(210)", "cells_in_the_ending": 1, "outer_planes_before_relaxing": "Hf₂Si₂, Hf₂Si₂ at 0.8 Å, Hf₂Si₂ at 2.6 Å", "bare_work_function_eV": 4.22}, "fit": "1 cell of HfSi(210) on 3 of CdCN₂(01-12), with [001] along [01-1-1], in 55.9 Å² and 124 atoms; the film is strained by +4.2% and +1.0% in the plane and −0.6% along its normal", "values": {"electron_barrier_eV": 1.74, "hole_barrier_eV": 1.85, "work_of_separation_J_per_m2": 1.08, "shortest_distance_across_A": 2.16, "interface_dipole_eV": 0.37}, "standard_errors": {}, "definitions": {"electron_barrier_eV": "The substrate's conduction edge less the Fermi level.", "hole_barrier_eV": "The Fermi level less the substrate's valence edge.", "work_of_separation_J_per_m2": "The energy to part the interface into two relaxed slabs, with the film still strained.", "shortest_distance_across_A": "The shortest distance between an atom of the substrate and one of the film.", "interface_dipole_eV": "How far joining raises the film's levels against the substrate's, from where a common vacuum level puts them."}, "search": ["the learned potential PET-MAD, with D3's dispersion, relaxed 32 placings, and has a work of separation of 1.17 J/m² for this one", "CdCN₂ ends, before relaxing and in one cell of its face, in N, CdC at 0.5 Å, N at 1.0 Å, N at 2.8 Å", "HfSi ends, before relaxing and in one cell of its face, in Hf₂Si₂, Hf₂Si₂ at 0.8 Å, Hf₂Si₂ at 2.6 Å"], "other_endings": [], "bonding": "shortest distance across 2.16 Å (Hf–N, the film's atom first); contacts within 1.17 times their covalent radii and 0.7 Å of both atoms' shortest: Hf–N 3.6 per nm² at 2.16–2.20 Å, Si–Cd 1.8 per nm² at 2.73 Å", "structure": {"cell_A": [[0.0, 5.273, 0.0], [-10.599, 0.0, 0.0], [0.0, 0.0, 44.8]], "symbols": "N Cd C N N Cd C N N Cd C N N Cd C N N Cd C N N Cd C N N Cd C N N Cd C N N Cd C N N Cd C N N Cd C N N Cd C N N Cd C N N Cd C N N Cd C N N Cd C N N Cd C N N Cd C N N Cd C N N Cd C N N Cd C N Si Si Hf Hf Hf Hf Si Si Si Si Hf Hf Hf Hf Si Si Si Si Hf Hf Hf Hf Si Si Si Si Hf Hf Hf Hf Si Si Si Si Hf Hf Hf Hf Si Si", "substrate_atoms": 84, "positions_from_the_learned_potential_A": [[-5.3, 1.88, 6.96], [-7.06, 3.27, 7.36], [-5.3, 0.7, 7.27], [-5.3, 4.78, 7.61], [-3.53, 3.13, 9.71], [-5.3, 4.62, 10.05], [-7.07, 1.98, 10.12], [-7.06, 0.82, 10.53], [-5.3, 4.31, 12.41], [-7.07, 0.54, 12.88], [-5.3, 3.17, 12.88], [-5.3, 2.04, 13.36], [-3.53, 0.22, 15.23], [-5.3, 1.72, 15.71], [-7.07, 4.36, 15.71], [-7.07, 3.22, 16.18], [-5.3, 1.4, 18.05], [-7.07, 2.91, 18.53], [-5.3, 0.27, 18.53], [-5.3, 4.41, 19.0], [-3.53, 2.69, 20.88], [-5.32, 4.18, 21.27], [-7.13, 1.45, 21.33], [-7.19, 0.29, 21.76], [-5.24, 3.96, 23.65], [-7.0, 5.23, 24.1], [-5.33, 2.73, 23.78], [-5.43, 1.54, 23.84], [-1.76, 1.88, 6.96], [-3.53, 3.27, 7.36], [-1.76, 0.7, 7.27], [-1.76, 4.78, 7.61], [-0.0, 3.13, 9.71], [-1.77, 4.62, 10.05], [-3.53, 1.98, 10.12], [-3.53, 0.82, 10.53], [-1.77, 4.31, 12.41], [-3.53, 0.54, 12.88], [-1.77, 3.17, 12.88], [-1.77, 2.04, 13.36], [-0.0, 0.22, 15.23], [-1.77, 1.72, 15.71], [-3.53, 4.36, 15.71], [-3.53, 3.22, 16.18], [-1.77, 1.4, 18.05], [-3.53, 2.91, 18.53], [-1.77, 0.27, 18.53], [-1.77, 4.41, 19.0], [-0.0, 2.57, 20.99], [-1.71, 4.15, 21.3], [-3.48, 1.53, 21.27], [-3.44, 0.37, 21.67], [-1.81, 3.95, 23.68], [-3.59, 0.21, 23.95], [-2.24, 3.0, 24.3], [-2.69, 2.05, 24.93], [-8.83, 1.88, 6.96], [-10.6, 3.27, 7.36], [-8.83, 0.7, 7.27], [-8.83, 4.78, 7.61], [-7.07, 3.13, 9.71], [-8.83, 4.62, 10.05], [-0.0, 1.98, 10.12], [-10.6, 0.82, 10.53], [-8.83, 4.31, 12.41], [0.0, 0.54, 12.88], [-8.83, 3.17, 12.88], [-8.83, 2.04, 13.36], [-7.07, 0.22, 15.23], [-8.83, 1.72, 15.71], [0.0, 4.36, 15.71], [-10.6, 3.22, 16.18], [-8.83, 1.4, 18.05], [0.0, 2.91, 18.53], [-8.83, 0.27, 18.53], [-8.83, 4.41, 19.0], [-7.07, 2.59, 20.9], [-8.86, 4.08, 21.32], [-10.58, 1.49, 21.58], [-10.55, 0.4, 22.14], [-8.81, 3.62, 23.76], [-10.52, 5.13, 24.41], [-8.66, 2.55, 24.32], [-8.53, 1.47, 24.89], [-8.47, 3.66, 37.84], [-3.17, 4.76, 37.84], [-5.9, 4.89, 37.45], [-0.6, 3.53, 37.45], [-9.07, 0.94, 37.01], [-3.77, 2.21, 37.01], [-6.59, 2.2, 37.14], [-1.29, 0.95, 37.13], [-5.59, 3.57, 35.21], [-0.29, 4.85, 35.21], [-3.09, 4.88, 35.08], [-8.39, 3.54, 35.08], [-6.26, 0.89, 34.58], [-0.97, 2.26, 34.58], [-3.76, 2.16, 34.38], [-9.06, 0.98, 34.38], [-2.79, 3.61, 32.71], [-8.05, 4.81, 32.71], [-0.27, 4.88, 32.55], [-5.57, 3.54, 32.55], [-3.41, 0.91, 32.05], [-8.71, 2.24, 32.05], [-0.9, 2.17, 31.89], [-6.23, 0.97, 31.89], [-10.5, 3.61, 30.22], [-5.21, 4.82, 30.21], [-8.01, 4.88, 30.03], [-2.7, 3.54, 30.04], [-0.59, 0.89, 29.55], [-5.89, 2.27, 29.56], [-8.68, 2.21, 29.36], [-3.39, 0.95, 29.37], [-7.68, 3.64, 27.49], [-2.41, 4.81, 27.52], [-5.21, 4.87, 27.57], [-10.49, 3.59, 27.62], [-8.35, 0.96, 26.98], [-3.03, 2.24, 27.03], [-5.78, 2.17, 26.85], [-0.49, 0.99, 26.86]], "relaxed_positions_A": [[-5.3, 1.88, 6.96], [-7.06, 3.27, 7.36], [-5.3, 0.7, 7.27], [-5.3, 4.78, 7.61], [-3.53, 3.13, 9.71], [-5.3, 4.62, 10.05], [-7.07, 1.98, 10.12], [-7.06, 0.82, 10.53], [-5.3, 4.31, 12.41], [-7.07, 0.54, 12.88], [-5.3, 3.17, 12.88], [-5.3, 2.04, 13.36], [-3.53, 0.22, 15.23], [-5.3, 1.72, 15.71], [-7.07, 4.36, 15.71], [-7.07, 3.22, 16.18], [-5.3, 1.4, 18.05], [-7.07, 2.91, 18.53], [-5.3, 0.27, 18.53], [-5.3, 4.41, 19.0], [-3.52, 2.67, 20.86], [-5.31, 4.17, 21.28], [-7.13, 1.41, 21.28], [-7.19, 0.26, 21.71], [-5.23, 3.95, 23.62], [-7.0, 5.18, 24.13], [-5.34, 2.71, 23.72], [-5.44, 1.52, 23.78], [-1.76, 1.88, 6.96], [-3.53, 3.27, 7.36], [-1.76, 0.7, 7.27], [-1.76, 4.78, 7.61], [-0.0, 3.13, 9.71], [-1.77, 4.62, 10.05], [-3.53, 1.98, 10.12], [-3.53, 0.82, 10.53], [-1.77, 4.31, 12.41], [-3.53, 0.54, 12.88], [-1.77, 3.17, 12.88], [-1.77, 2.04, 13.36], [0.0, 0.22, 15.23], [-1.77, 1.72, 15.71], [-3.53, 4.36, 15.71], [-3.53, 3.22, 16.18], [-1.77, 1.4, 18.05], [-3.53, 2.91, 18.53], [-1.77, 0.27, 18.53], [-1.77, 4.41, 19.0], [-0.01, 2.57, 20.93], [-1.71, 4.14, 21.33], [-3.47, 1.51, 21.26], [-3.43, 0.36, 21.66], [-1.79, 3.96, 23.68], [-3.6, 0.17, 24.01], [-2.23, 2.97, 24.25], [-2.71, 2.04, 24.88], [-8.83, 1.88, 6.96], [-10.6, 3.27, 7.36], [-8.83, 0.7, 7.27], [-8.83, 4.78, 7.61], [-7.07, 3.13, 9.71], [-8.83, 4.62, 10.05], [-0.0, 1.98, 10.12], [-10.6, 0.82, 10.53], [-8.83, 4.31, 12.41], [0.0, 0.54, 12.88], [-8.83, 3.17, 12.88], [-8.83, 2.04, 13.36], [-7.07, 0.22, 15.23], [-8.83, 1.72, 15.71], [0.0, 4.36, 15.71], [-10.6, 3.22, 16.18], [-8.83, 1.4, 18.05], [0.0, 2.91, 18.53], [-8.83, 0.27, 18.53], [-8.83, 4.41, 19.0], [-7.07, 2.56, 20.86], [-8.86, 4.05, 21.35], [-10.58, 1.48, 21.53], [-10.55, 0.4, 22.1], [-8.78, 3.57, 23.72], [-10.49, 5.02, 24.48], [-8.67, 2.47, 24.23], [-8.58, 1.38, 24.79], [-8.62, 3.59, 37.81], [-3.32, 4.7, 37.81], [-6.04, 4.82, 37.42], [-0.74, 3.47, 37.42], [-9.22, 0.88, 36.98], [-3.92, 2.14, 36.98], [-6.74, 2.14, 37.11], [-1.44, 0.88, 37.11], [-5.74, 3.51, 35.18], [-0.44, 4.79, 35.18], [-3.24, 4.81, 35.05], [-8.54, 3.47, 35.05], [-6.41, 0.83, 34.55], [-1.12, 2.19, 34.55], [-3.91, 2.09, 34.35], [-9.21, 0.92, 34.35], [-2.94, 3.54, 32.68], [-8.2, 4.75, 32.69], [-0.41, 4.81, 32.52], [-5.72, 3.48, 32.52], [-3.56, 0.84, 32.02], [-8.86, 2.17, 32.03], [-1.04, 2.11, 31.86], [-6.38, 0.9, 31.86], [-10.62, 3.56, 30.2], [-5.33, 4.73, 30.18], [-8.13, 4.81, 29.99], [-2.82, 3.48, 30.0], [-0.65, 0.83, 29.52], [-5.98, 2.18, 29.52], [-8.76, 2.14, 29.33], [-3.47, 0.88, 29.34], [-7.76, 3.57, 27.42], [-2.47, 4.75, 27.47], [-5.27, 4.79, 27.55], [-10.54, 3.53, 27.59], [-8.45, 0.9, 26.94], [-3.15, 2.17, 27.0], [-5.87, 2.09, 26.81], [-0.59, 0.98, 26.82]], "largest_force_eV_per_A": 0.101}, "run_times": ["structure search with the learned potential PET-MAD and D3 (124 atoms): 298 s on 16 vCPUs (AMD EPYC).", "r²SCAN+rVV10 potentials and edges of a bulk crystal in our DFT code (4 atoms): 4 s on 16 vCPUs (AMD EPYC).", "HSE06 band edges of a bulk crystal in our DFT code (4 atoms): 6 s on 16 vCPUs (AMD EPYC).", "r²SCAN+rVV10 relaxation of a slab in our DFT code, 3 runs (40 to 124 atoms): 57 to 788 s each on 16 vCPUs (AMD EPYC).", "r²SCAN+rVV10 single point of a slab in our DFT code, 3 runs (40 to 124 atoms): 53 to 228 s each on 16 vCPUs (AMD EPYC, Intel Xeon)."]}